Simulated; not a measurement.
{"series": "Tensile strength of grain boundaries of Cu (fcc) with Ag", "what_changes": "the boundary, and with it the coverage", "about": "These values are gathered from the members' own records, and the series may have further members that aren't given here. A pair of members is compared in the methods that have both. The methods disagree on it if two put it in opposite orders, each by more than any stated margin, and it's otherwise too close to tell if one is within that margin. Signs are counted likewise. A percentage is null where the mean size is within the margin. Agreement between methods doesn't show that they're right.", "quantities": [{"quantity": "the ideal tensile strength, in GPa", "methods_and_checks": ["Plane-wave PAW DFT in VASP 6.6.1 (our patched build, which its runs name), at 0 K, without vibrations or spin–orbit coupling. A periodic bicrystal is stretched along its boundaries' normal, with its width held at the bulk's and no shear strain, and its atoms are relaxed at each step. The strength is the highest normal stress on that path. r²SCAN, PBEsol and RPBE each have a path of their own, on their own lattice and with their own random shaking. The cell is too small for a crack or a dislocation to start locally, so this is an ideal strength, far above a real one. In our tests, other shaking and a finer k-mesh changed 15 strengths of six boundaries by a median 2%, but one by over 10% (Cu with Bi), and moved Cu's stresses before the peak by up to 9% of its strength, and Al's by about 5%. Merely rerunning an Ir boundary that rearranges changed its strength by up to 12%. Doubling the cell's narrow side lowered the strength of Mo's Σ5 (310) by 11%, and made the Σ3 (111) of Mo and W give way sooner too, but didn't change that of NiAl's Σ5 (310). A second code, our DFT code, with the unstretched cell's height and shear relaxed, gave seven r²SCAN strengths from 5% lower to 0.5% higher. This sort passed its lab check, of the sign of a guest's effect in metals, but with no margin. By the median of two or three boundaries, r²SCAN had the right sign for 36 of 37 pairs of guest and metal that mechanical tests find embrittled, and for 4 of 6 that they find strengthened. Three of those six changes are within 2% of zero, and it wrongly has Th weaken Ir by about 30%. Two more pairs had too few values. Most of the measurements are loose, and the strengths' sizes are unchecked."], "members": [{"member": "Σ5 (210)[001] symmetric tilt boundary, at 7.0 atoms per nm²", "r²SCAN": 15.7, "PBEsol": 17.6, "RPBE": 11.3}, {"member": "Σ5 (310)[001] symmetric tilt boundary, at 4.9 atoms per nm²", "r²SCAN": 16.4, "PBEsol": 17.9, "RPBE": 12.6}], "agreement": {"margin": 0.9, "all methods": {"on_each_member's_sign": {"agree": 2, "disagree": 0}, "on_each_pair's_order": {"agree": 0, "disagree": 0, "too_close_to_tell": 1}}, "PBEsol against r²SCAN": {"on_each_member's_sign": {"agree": 2, "disagree": 0}, "on_each_pair's_order": {"agree": 0, "disagree": 0, "too_close_to_tell": 1}, "mean_difference": 1.7, "mean_absolute_difference_as_percent_of_the_mean_size": 10.6, "mean_absolute_difference_in_changes_between_members_as_percent_of_their_mean_size": null}, "RPBE against r²SCAN": {"on_each_member's_sign": {"agree": 2, "disagree": 0}, "on_each_pair's_order": {"agree": 0, "disagree": 0, "too_close_to_tell": 1}, "mean_difference": -4.1, "mean_absolute_difference_as_percent_of_the_mean_size": 25.5, "mean_absolute_difference_in_changes_between_members_as_percent_of_their_mean_size": null}}}, {"quantity": "its change from that of the clean boundary, in per cent", "methods_and_checks": ["Plane-wave PAW DFT in VASP 6.6.1 (our patched build, which its runs name), at 0 K, without vibrations or spin–orbit coupling. A periodic bicrystal is stretched along its boundaries' normal, with its width held at the bulk's and no shear strain, and its atoms are relaxed at each step. The strength is the highest normal stress on that path. r²SCAN, PBEsol and RPBE each have a path of their own, on their own lattice and with their own random shaking. The cell is too small for a crack or a dislocation to start locally, so this is an ideal strength, far above a real one. In our tests, other shaking and a finer k-mesh changed 15 strengths of six boundaries by a median 2%, but one by over 10% (Cu with Bi), and moved Cu's stresses before the peak by up to 9% of its strength, and Al's by about 5%. Merely rerunning an Ir boundary that rearranges changed its strength by up to 12%. Doubling the cell's narrow side lowered the strength of Mo's Σ5 (310) by 11%, and made the Σ3 (111) of Mo and W give way sooner too, but didn't change that of NiAl's Σ5 (310). A second code, our DFT code, with the unstretched cell's height and shear relaxed, gave seven r²SCAN strengths from 5% lower to 0.5% higher. This sort passed its lab check, of the sign of a guest's effect in metals, but with no margin. By the median of two or three boundaries, r²SCAN had the right sign for 36 of 37 pairs of guest and metal that mechanical tests find embrittled, and for 4 of 6 that they find strengthened. Three of those six changes are within 2% of zero, and it wrongly has Th weaken Ir by about 30%. Two more pairs had too few values. Most of the measurements are loose, and the strengths' sizes are unchecked."], "members": [{"member": "Σ5 (210)[001] symmetric tilt boundary, at 7.0 atoms per nm²", "r²SCAN": -18.3, "PBEsol": -17.7, "RPBE": -23.7}, {"member": "Σ5 (310)[001] symmetric tilt boundary, at 4.9 atoms per nm²", "r²SCAN": -6.2, "PBEsol": -3.5, "RPBE": -1.1}], "agreement": {"margin": 10.0, "all methods": {"on_each_member's_sign": {"agree": 1, "disagree": 0, "too_close_to_tell": 1}, "on_each_pair's_order": {"agree": 1, "disagree": 0}}, "PBEsol against r²SCAN": {"on_each_member's_sign": {"agree": 1, "disagree": 0, "too_close_to_tell": 1}, "on_each_pair's_order": {"agree": 1, "disagree": 0}, "mean_difference": 1.65, "mean_absolute_difference_as_percent_of_the_mean_size": 13.5, "mean_absolute_difference_in_changes_between_members_as_percent_of_their_mean_size": 17.4}, "RPBE against r²SCAN": {"on_each_member's_sign": {"agree": 1, "disagree": 0, "too_close_to_tell": 1}, "on_each_pair's_order": {"agree": 1, "disagree": 0}, "mean_difference": -0.15, "mean_absolute_difference_as_percent_of_the_mean_size": 42.9, "mean_absolute_difference_in_changes_between_members_as_percent_of_their_mean_size": 86.8}}}]}